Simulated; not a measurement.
{"material": "Pnnm CaCl₂(010) on P-3m1 MgI₂(0001)", "family": "junctions of semiconductors and insulators", "design": {"substrate": "MgI2", "film": "CaCl2", "fit": 1}, "method": "One abrupt interface between two stoichiometric slabs in vacuum, at 0 K, with the film strained to the substrate. Indices are on the axes of each space group's standard setting. Each crystal was relaxed beforehand in r²SCAN+rVV10 in VASP. The learned potential PET-MAD ranked its faces and endings, and with D3 chose the arrangement, and but for magnetic metals and some other magnets set the film's thinning and inner displacements and each slab's far face, which DFT holds as they are. r²SCAN+rVV10 in our DFT code (PAW, 480 eV, dipole correction) relaxed up to 6 Å on each side of the interface, and the same atoms of each slab alone, for up to three pairs of endings. The values are those of the pair with the highest work of separation less the cost of its two cuts, which is the potential's less what the bare slabs gain in DFT. Band edges are those of the unstrained bulk crystals in HSE06, plus any spin–orbit shift from r²SCAN in VASP, lined up by the atoms' potentials in each slab's middle, and followed to the interface along any field there.", "check_against_measurements": {"summary": "The valence offsets were compared with published measurements on 103 pairs, whatever face was measured, and the conduction offsets on 40, many of them derived from measured gaps. They were 0.91 and 0.93 eV off (root mean square). Half of the valence offsets were within 0.38 eV, but 19 missed by over 1 eV, and the worst by 3.9 eV. Sorted afterwards, those with a face that is said to be made neutral by a partly filled plane, or with a warning of a field, did no better than predicting no change, and those with a gap of over 6 eV were about 1.2 eV off. The work and the dipole are unchecked. About a fifth of the library was added after this comparison: most of its magnets, ordered alloys and semimetals, every crystal of over 24 atoms, and those with Pr, Nd or a noble gas.", "properties": {"valence offset": {"bar": "missed, with a mean error in a change of 0.92 eV, against a bar of 0.35 and 1.76 for predicting no change", "least_change_taken_as_resolved": "0.95 eV"}, "conduction offset": {"bar": "missed, with a mean error in a change of 0.70 eV, against a bar of 0.35 and 1.42 for predicting no change", "least_change_taken_as_resolved": "0.95 eV"}}}, "warnings": ["Nothing tests how far the two crystals would react in time, or whether this interface could be grown. Other faces, endings or oxygen contents can give very different values."], "substrate": {"formula": "MgI2", "space_group": "P-3m1", "lattice_lengths_A": [4.155, 4.155, 6.869], "face": "(0001)", "cells_in_the_ending": 1, "outer_planes_before_relaxing": "I, Mg at 1.7 Å", "on_the_relaxed_bare_face": "each element's outermost atom lies at a depth of 0.0 Å for I and 1.7 Å for Mg", "hse06_gap_eV": 4.14, "r2scan_rvv10_gap_without_spin_orbit_coupling_eV": 4.08, "spin_orbit_coupling_included": true, "bare_ionisation_energy_eV": 6.64, "bare_electron_affinity_eV": 2.5}, "film": {"formula": "CaCl2", "space_group": "Pnnm", "lattice_lengths_A": [6.204, 6.471, 4.142], "face": "(010)", "cells_in_the_ending": 1, "outer_planes_before_relaxing": "Cl, Ca at 1.1 Å, Cl at 2.2 Å", "on_the_relaxed_bare_face": "each element's outermost atom lies at a depth of 0.0 Å for Cl and 1.3 Å for Ca", "note": "The lattice lengths are the unstrained crystal's, and the bare levels the strained film's.", "hse06_gap_eV": 7.04, "r2scan_rvv10_gap_without_spin_orbit_coupling_eV": 6.0, "spin_orbit_coupling_included": false, "bare_ionisation_energy_eV": 8.94, "bare_electron_affinity_eV": 1.89}, "fit": "6 cells of CaCl₂(010) on 10 of MgI₂(0001), with [101] along [1-100], in 149.5 Å² and 198 atoms; the film is strained by +1.8% and −4.8% in the plane and +2.4% along its normal", "values": {"valence_offset_eV": -1.96, "conduction_offset_eV": 0.95, "work_of_separation_J_per_m2": 0.12, "shortest_distance_across_A": 3.63, "interface_dipole_eV": 0.34, "alignment": "straddling (type I), with the lower conduction edge in MgI₂ and the higher valence edge in MgI₂"}, "standard_errors": {}, "definitions": {"valence_offset_eV": "The film's valence edge less the substrate's.", "conduction_offset_eV": "The film's conduction edge less the substrate's.", "work_of_separation_J_per_m2": "The energy to part the interface into two relaxed slabs, with the film still strained.", "shortest_distance_across_A": "The shortest distance between an atom of the substrate and one of the film.", "interface_dipole_eV": "How far joining raises the film's levels against the substrate's, from where a common vacuum level puts them."}, "search": ["the learned potential PET-MAD, with D3's dispersion, relaxed 32 placings, and has a work of separation of 0.10 J/m² for this one", "MgI₂ ends, before relaxing and in one cell of its face, in I, Mg at 1.7 Å", "CaCl₂ ends, before relaxing and in one cell of its face, in Cl, Ca at 1.1 Å, Cl at 2.2 Å"], "other_endings": [], "bonding": "shortest distance across 3.63 Å (Cl–I, the film's atom first); contacts within 1.17 times their covalent radii and 0.7 Å of both atoms' shortest: none", "structure": {"cell_A": [[0.0, 7.197, 0.0], [-20.777, 0.0, 0.0], [0.0, 0.0, 53.76]], "symbols": "I Mg I I Mg I I Mg I I Mg I I Mg I I Mg I I Mg I I Mg I I Mg I I Mg I I Mg I I Mg I I Mg I I Mg I I Mg I I Mg I I Mg I I Mg I I Mg I I Mg I I Mg I I Mg I I Mg I I Mg I I Mg I I Mg I I Mg I I Mg I I Mg I I Mg I Cl Ca Cl Cl Ca Cl Cl Ca Cl Cl Ca Cl Cl Ca Cl Cl Ca Cl Cl Ca Cl Cl Ca Cl Cl Ca Cl Cl Ca Cl Cl Ca Cl Cl Ca Cl Cl Ca Cl Cl Ca Cl Cl Ca Cl Cl Ca Cl Cl Ca Cl Cl Ca Cl Cl Ca Cl Cl Ca Cl Cl Ca Cl Cl Ca Cl Cl Ca Cl Cl Ca Cl Cl Ca Cl Cl Ca Cl Cl Ca Cl Cl Ca Cl Cl Ca Cl Cl Ca Cl Cl Ca Cl Cl Ca Cl Cl Ca Cl Cl Ca Cl Cl Ca Cl Cl Ca Cl", "substrate_atoms": 90, "positions_from_the_learned_potential_A": [[-14.55, 1.2, 7.27], [-16.63, 7.19, 8.92], [-16.63, 2.39, 10.58], [-14.54, 1.2, 14.1], [-16.62, 0.0, 15.77], [-16.62, 2.4, 17.43], [-14.56, 1.21, 20.89], [-16.6, 0.03, 22.62], [-16.56, 2.42, 24.3], [-16.62, 4.79, 7.27], [-18.7, 3.59, 8.92], [-18.7, 5.99, 10.58], [-16.62, 4.8, 14.1], [-18.7, 3.6, 15.77], [-18.7, 6.0, 17.43], [-16.66, 4.81, 20.95], [-18.68, 3.61, 22.68], [-18.65, 6.04, 24.33], [-10.39, 1.2, 7.27], [-12.47, 7.19, 8.92], [-12.47, 2.39, 10.58], [-10.39, 1.2, 14.1], [-12.47, 0.0, 15.77], [-12.47, 2.4, 17.43], [-10.38, 1.18, 20.87], [-12.45, 7.19, 22.52], [-12.46, 2.41, 24.15], [-12.47, 4.79, 7.27], [-14.55, 3.59, 8.92], [-14.55, 5.99, 10.58], [-12.47, 4.8, 14.1], [-14.54, 3.6, 15.77], [-14.54, 6.0, 17.43], [-12.44, 4.8, 20.85], [-14.53, 3.61, 22.54], [-14.49, 6.0, 24.18], [-6.24, 1.2, 7.27], [-8.32, 7.19, 8.92], [-8.32, 2.39, 10.58], [-6.23, 1.2, 14.1], [-8.31, 0.0, 15.77], [-8.31, 2.4, 17.43], [-6.19, 1.18, 20.95], [-8.32, 7.18, 22.55], [-8.34, 2.35, 24.21], [-8.31, 4.79, 7.27], [-10.39, 3.59, 8.92], [-10.39, 5.99, 10.58], [-8.31, 4.8, 14.1], [-10.39, 3.6, 15.77], [-10.39, 6.0, 17.43], [-8.29, 4.78, 20.9], [-10.38, 3.6, 22.54], [-10.4, 5.98, 24.22], [-2.08, 1.2, 7.27], [-4.16, 7.19, 8.92], [-4.16, 2.39, 10.58], [-2.08, 1.2, 14.1], [-4.16, 0.0, 15.77], [-4.16, 2.4, 17.43], [-2.08, 1.2, 21.06], [-4.16, 7.18, 22.7], [-4.19, 2.38, 24.36], [-4.16, 4.79, 7.27], [-6.24, 3.59, 8.92], [-6.24, 5.99, 10.58], [-4.16, 4.8, 14.1], [-6.23, 3.6, 15.77], [-6.23, 6.0, 17.43], [-4.13, 4.78, 21.03], [-6.25, 3.56, 22.61], [-6.29, 5.96, 24.24], [-18.7, 1.2, 7.27], [-0.0, 7.19, 8.92], [-0.0, 2.39, 10.58], [-18.7, 1.2, 14.1], [0.0, 0.0, 15.77], [-0.0, 2.4, 17.43], [-18.71, 1.22, 21.0], [-20.77, 0.02, 22.71], [-20.74, 2.42, 24.35], [-0.0, 4.79, 7.27], [-2.08, 3.59, 8.92], [-2.08, 5.99, 10.58], [-0.0, 4.8, 14.1], [-2.08, 3.6, 15.77], [-2.08, 6.0, 17.43], [-20.78, 4.82, 21.04], [-2.06, 3.61, 22.73], [-2.08, 6.0, 24.39], [-19.12, 0.52, 46.49], [-0.65, 0.15, 45.22], [-20.58, 2.62, 44.22], [-20.55, 6.19, 42.95], [-0.68, 3.8, 41.93], [-1.63, 1.48, 40.84], [-18.94, 0.28, 39.73], [-0.68, 0.2, 38.63], [-20.52, 2.52, 37.53], [-20.52, 6.12, 36.42], [-0.68, 3.8, 35.32], [-1.63, 1.48, 34.22], [-18.94, 0.28, 33.11], [-0.68, 0.2, 32.02], [-20.56, 2.59, 31.02], [-20.61, 6.23, 29.69], [-0.64, 3.72, 28.74], [-1.76, 1.61, 27.56], [-1.81, 5.31, 46.49], [-4.12, 4.95, 45.22], [-3.27, 0.22, 44.22], [-3.24, 3.79, 42.95], [-4.14, 1.4, 41.93], [-5.09, 6.28, 40.84], [-1.63, 5.08, 39.73], [-4.15, 5.0, 38.63], [-3.2, 0.13, 37.53], [-3.2, 3.72, 36.42], [-4.14, 1.4, 35.32], [-5.09, 6.28, 34.22], [-1.63, 5.08, 33.11], [-4.14, 5.01, 32.02], [-3.25, 0.21, 31.04], [-3.24, 3.84, 29.73], [-4.11, 1.38, 28.78], [-5.12, 6.39, 27.67], [-8.73, 0.52, 46.49], [-11.04, 0.15, 45.22], [-10.19, 2.62, 44.22], [-10.16, 6.19, 42.95], [-11.07, 3.8, 41.93], [-12.01, 1.48, 40.84], [-8.55, 0.28, 39.73], [-11.07, 0.2, 38.63], [-10.13, 2.52, 37.53], [-10.13, 6.12, 36.42], [-11.07, 3.8, 35.32], [-12.01, 1.48, 34.22], [-8.55, 0.28, 33.11], [-11.07, 0.2, 32.02], [-10.17, 2.6, 31.03], [-10.16, 6.2, 29.77], [-11.02, 3.74, 28.77], [-12.07, 1.52, 27.73], [-5.27, 2.92, 46.49], [-7.58, 2.55, 45.22], [-6.73, 5.02, 44.22], [-6.7, 1.39, 42.95], [-7.6, 6.2, 41.93], [-8.55, 3.88, 40.84], [-5.09, 2.68, 39.73], [-7.61, 2.6, 38.63], [-6.67, 4.92, 37.53], [-6.66, 1.32, 36.42], [-7.61, 6.2, 35.32], [-8.55, 3.88, 34.22], [-5.09, 2.68, 33.11], [-7.6, 2.6, 32.02], [-6.7, 5.0, 31.02], [-6.77, 1.47, 29.67], [-7.55, 6.15, 28.76], [-8.69, 4.09, 27.51], [-12.19, 5.31, 46.49], [-14.5, 4.95, 45.22], [-13.66, 0.22, 44.22], [-13.62, 3.79, 42.95], [-14.53, 1.4, 41.93], [-15.48, 6.28, 40.84], [-12.02, 5.08, 39.73], [-14.53, 5.0, 38.63], [-13.59, 0.13, 37.53], [-13.59, 3.72, 36.42], [-14.53, 1.4, 35.32], [-15.48, 6.28, 34.22], [-12.02, 5.08, 33.11], [-14.53, 5.0, 32.02], [-13.65, 0.21, 31.06], [-13.67, 3.87, 29.68], [-14.51, 1.35, 28.8], [-15.63, 6.46, 27.59], [-15.66, 2.92, 46.49], [-17.97, 2.55, 45.22], [-17.12, 5.02, 44.22], [-17.09, 1.39, 42.95], [-17.99, 6.2, 41.93], [-18.94, 3.88, 40.84], [-15.48, 2.68, 39.73], [-18.0, 2.6, 38.63], [-17.06, 4.92, 37.53], [-17.05, 1.32, 36.42], [-18.0, 6.2, 35.32], [-18.94, 3.88, 34.22], [-15.48, 2.68, 33.11], [-18.0, 2.6, 32.02], [-17.1, 5.0, 31.03], [-17.14, 1.43, 29.73], [-17.98, 6.14, 28.76], [-19.03, 3.98, 27.59]], "relaxed_positions_A": [[-14.55, 1.2, 7.27], [-16.63, 7.19, 8.92], [-16.63, 2.39, 10.58], [-14.54, 1.2, 14.1], [-16.62, 0.0, 15.77], [-16.62, 2.4, 17.43], [-14.57, 1.21, 20.89], [-16.6, 0.02, 22.62], [-16.56, 2.42, 24.32], [-16.62, 4.79, 7.27], [-18.7, 3.59, 8.92], [-18.7, 5.99, 10.58], [-16.62, 4.8, 14.1], [-18.7, 3.6, 15.77], [-18.7, 6.0, 17.43], [-16.65, 4.81, 20.96], [-18.68, 3.61, 22.68], [-18.65, 6.04, 24.35], [-10.39, 1.2, 7.27], [-12.47, 7.19, 8.92], [-12.47, 2.39, 10.58], [-10.39, 1.2, 14.1], [-12.47, 0.0, 15.77], [-12.47, 2.4, 17.43], [-10.37, 1.19, 20.87], [-12.45, 7.19, 22.52], [-12.46, 2.41, 24.17], [-12.47, 4.79, 7.27], [-14.55, 3.59, 8.92], [-14.55, 5.99, 10.58], [-12.47, 4.8, 14.1], [-14.54, 3.6, 15.77], [-14.54, 6.0, 17.43], [-12.45, 4.8, 20.85], [-14.53, 3.61, 22.54], [-14.49, 6.0, 24.19], [-6.24, 1.2, 7.27], [-8.32, 7.19, 8.92], [-8.32, 2.39, 10.58], [-6.23, 1.2, 14.1], [-8.31, 0.0, 15.77], [-8.31, 2.4, 17.43], [-6.18, 1.18, 20.95], [-8.32, 7.18, 22.55], [-8.33, 2.35, 24.23], [-8.31, 4.79, 7.27], [-10.39, 3.59, 8.92], [-10.39, 5.99, 10.58], [-8.31, 4.8, 14.1], [-10.39, 3.6, 15.77], [-10.39, 6.0, 17.43], [-8.29, 4.77, 20.9], [-10.38, 3.59, 22.54], [-10.4, 5.99, 24.23], [-2.08, 1.2, 7.27], [-4.16, 7.19, 8.92], [-4.16, 2.39, 10.58], [-2.08, 1.2, 14.1], [-4.16, 0.0, 15.77], [-4.16, 2.4, 17.43], [-2.08, 1.2, 21.06], [-4.16, 7.18, 22.7], [-4.19, 2.38, 24.38], [-4.16, 4.79, 7.27], [-6.24, 3.59, 8.92], [-6.24, 5.99, 10.58], [-4.16, 4.8, 14.1], [-6.23, 3.6, 15.77], [-6.23, 6.0, 17.43], [-4.12, 4.78, 21.02], [-6.24, 3.56, 22.62], [-6.3, 5.96, 24.25], [-18.7, 1.2, 7.27], [-0.0, 7.19, 8.92], [-0.0, 2.39, 10.58], [-18.7, 1.2, 14.1], [0.0, 0.0, 15.77], [0.0, 2.4, 17.43], [-18.71, 1.22, 21.0], [-20.77, 0.01, 22.71], [-20.74, 2.42, 24.35], [-0.0, 4.79, 7.27], [-2.08, 3.59, 8.92], [-2.08, 5.99, 10.58], [0.0, 4.8, 14.1], [-2.08, 3.6, 15.77], [-2.08, 6.0, 17.43], [-20.78, 4.82, 21.04], [-2.06, 3.6, 22.73], [-2.08, 6.0, 24.41], [-19.12, 0.52, 46.5], [-0.66, 0.16, 45.22], [-20.59, 2.63, 44.22], [-20.55, 6.19, 42.96], [-0.68, 3.8, 41.94], [-1.63, 1.48, 40.84], [-18.94, 0.28, 39.74], [-0.69, 0.21, 38.63], [-20.52, 2.53, 37.54], [-20.52, 6.13, 36.42], [-0.69, 3.8, 35.32], [-1.63, 1.48, 34.22], [-18.94, 0.28, 33.11], [-0.68, 0.2, 32.01], [-20.56, 2.59, 31.02], [-20.61, 6.23, 29.71], [-0.65, 3.73, 28.75], [-1.75, 1.61, 27.58], [-1.81, 5.32, 46.5], [-4.12, 4.95, 45.22], [-3.27, 0.23, 44.22], [-3.24, 3.79, 42.96], [-4.14, 1.41, 41.94], [-5.09, 6.28, 40.84], [-1.63, 5.08, 39.74], [-4.15, 5.0, 38.63], [-3.21, 0.13, 37.54], [-3.21, 3.73, 36.42], [-4.15, 1.41, 35.32], [-5.09, 6.28, 34.22], [-1.63, 5.08, 33.11], [-4.14, 5.01, 32.02], [-3.25, 0.22, 31.04], [-3.25, 3.83, 29.74], [-4.11, 1.38, 28.78], [-5.12, 6.37, 27.7], [-8.74, 0.52, 46.5], [-11.04, 0.16, 45.22], [-10.2, 2.63, 44.22], [-10.16, 6.19, 42.96], [-11.07, 3.8, 41.94], [-12.02, 1.48, 40.84], [-8.56, 0.28, 39.74], [-11.08, 0.21, 38.63], [-10.13, 2.53, 37.54], [-10.13, 6.13, 36.42], [-11.07, 3.8, 35.32], [-12.02, 1.48, 34.22], [-8.56, 0.28, 33.11], [-11.07, 0.21, 32.02], [-10.17, 2.6, 31.03], [-10.16, 6.2, 29.78], [-11.02, 3.75, 28.77], [-12.06, 1.51, 27.75], [-5.27, 2.92, 46.5], [-7.58, 2.55, 45.22], [-6.74, 5.03, 44.22], [-6.7, 1.39, 42.96], [-7.61, 6.2, 41.94], [-8.56, 3.88, 40.84], [-5.09, 2.68, 39.74], [-7.61, 2.61, 38.63], [-6.67, 4.93, 37.54], [-6.67, 1.33, 36.42], [-7.61, 6.2, 35.32], [-8.56, 3.88, 34.22], [-5.09, 2.68, 33.11], [-7.6, 2.6, 32.02], [-6.71, 5.0, 31.03], [-6.76, 1.48, 29.68], [-7.56, 6.16, 28.77], [-8.69, 4.1, 27.53], [-12.2, 5.32, 46.5], [-14.51, 4.95, 45.22], [-13.66, 0.23, 44.22], [-13.63, 3.79, 42.96], [-14.53, 1.41, 41.94], [-15.48, 6.28, 40.84], [-12.02, 5.08, 39.74], [-14.54, 5.0, 38.63], [-13.6, 0.13, 37.54], [-13.59, 3.73, 36.42], [-14.54, 1.41, 35.32], [-15.48, 6.28, 34.22], [-12.02, 5.08, 33.11], [-14.53, 5.0, 32.01], [-13.65, 0.21, 31.05], [-13.67, 3.87, 29.69], [-14.51, 1.36, 28.8], [-15.62, 6.45, 27.61], [-15.66, 2.92, 46.5], [-17.97, 2.55, 45.22], [-17.12, 5.03, 44.22], [-17.09, 1.39, 42.96], [-17.99, 6.2, 41.94], [-18.94, 3.88, 40.84], [-15.48, 2.68, 39.74], [-18.0, 2.61, 38.63], [-17.06, 4.93, 37.54], [-17.06, 1.33, 36.42], [-18.0, 6.2, 35.32], [-18.94, 3.88, 34.22], [-15.48, 2.68, 33.11], [-18.0, 2.61, 32.02], [-17.1, 5.0, 31.02], [-17.14, 1.43, 29.74], [-17.99, 6.15, 28.76], [-19.03, 3.97, 27.61]], "largest_force_eV_per_A": 0.019}, "run_times": ["structure search with the learned potential PET-MAD and D3 (198 atoms): 459 s on 16 vCPUs (AMD EPYC).", "r²SCAN+rVV10 potentials and edges of a bulk crystal in our DFT code, 2 runs (3 to 6 atoms): 4 to 5 s each on 16 vCPUs (AMD EPYC).", "HSE06 band edges of a bulk crystal in our DFT code, 2 runs (3 to 6 atoms): 6 to 8 s each on 16 vCPUs (AMD EPYC).", "r²SCAN+rVV10 relaxation of a slab in our DFT code, 3 runs (90 to 198 atoms): 83 to 868 s each on 16 vCPUs (Intel Xeon).", "r²SCAN+rVV10 single point of a slab in our DFT code, 3 runs (90 to 198 atoms): 80 to 870 s each on 16 vCPUs (AMD EPYC, Intel Xeon)."]}